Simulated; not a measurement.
{"material": "P4₂/mnm MgF₂(110) on C2/c Nb₂O₅(100)", "family": "junctions of semiconductors and insulators", "design": {"substrate": "Nb2O5", "film": "MgF2", "fit": 1}, "method": "One abrupt interface between two stoichiometric slabs in vacuum, at 0 K, with the film strained to the substrate. Indices are on the axes of each space group's standard setting. Each crystal was relaxed beforehand in r²SCAN+rVV10 in VASP. The learned potential PET-MAD ranked its faces and endings, and with D3 chose the arrangement, and but for magnetic metals and some other magnets set the film's thinning and inner displacements and each slab's far face, which DFT holds as they are. r²SCAN+rVV10 in our DFT code (PAW, 480 eV, dipole correction) relaxed up to 6 Å on each side of the interface, and the same atoms of each slab alone, for up to three pairs of endings. The values are those of the pair with the highest work of separation less the cost of its two cuts, which is the potential's less what the bare slabs gain in DFT. Band edges are those of the unstrained bulk crystals in HSE06, plus any spin–orbit shift from r²SCAN in VASP, lined up by the atoms' potentials in each slab's middle, and followed to the interface along any field there.", "check_against_measurements": {"summary": "The valence offsets were compared with published measurements on 103 pairs, whatever face was measured, and the conduction offsets on 40, many of them derived from measured gaps. They were 0.91 and 0.93 eV off (root mean square). Half of the valence offsets were within 0.38 eV, but 19 missed by over 1 eV, and the worst by 3.9 eV. Sorted afterwards, those with a face that is said to be made neutral by a partly filled plane, or with a warning of a field, did no better than predicting no change, and those with a gap of over 6 eV were about 1.2 eV off. The work and the dipole are unchecked. About a fifth of the library was added after this comparison: most of its magnets, ordered alloys and semimetals, every crystal of over 24 atoms, and those with Pr, Nd or a noble gas.", "properties": {"valence offset": {"bar": "missed, with a mean error in a change of 0.92 eV, against a bar of 0.35 and 1.76 for predicting no change", "least_change_taken_as_resolved": "0.95 eV"}, "conduction offset": {"bar": "missed, with a mean error in a change of 0.70 eV, against a bar of 0.35 and 1.42 for predicting no change", "least_change_taken_as_resolved": "0.95 eV"}}}, "known_limit": "Our DFT code often warns that a k-mesh, which is shifted off Γ, lacks the crystal's symmetry. For 107 bulk crystals with that warning, the HSE06 gaps were within 0.1 eV of VASP's. Its effect on the slabs is untested.", "warnings": ["Nothing tests how far the two crystals would react in time, or whether this interface could be grown. Other faces, endings or oxygen contents can give very different values."], "caution": "Some of these results are doubtful; see the notes after them.", "substrate": {"formula": "Nb2O5", "space_group": "C2/c", "lattice_lengths_A": [12.77, 4.868, 5.545], "face": "(100)", "cells_in_the_ending": 1, "outer_planes_before_relaxing": "O₂, Nb₂ at 0.8 Å, O₂ at 1.2 Å, O₂ at 2.5 Å", "on_the_relaxed_bare_face": "each element's outermost atom lies at a depth of 0.0 Å for O and 0.8 Å for Nb", "hse06_gap_eV": 4.11, "r2scan_rvv10_gap_without_spin_orbit_coupling_eV": 3.09, "spin_orbit_coupling_included": true, "bare_ionisation_energy_eV": 8.79, "bare_electron_affinity_eV": 4.69}, "film": {"formula": "MgF2", "space_group": "P4_2/mnm", "lattice_lengths_A": [4.586, 4.586, 3.027], "face": "(110)", "cells_in_the_ending": 1, "outer_planes_before_relaxing": "F, Mg₂F₂ at 1.3 Å, F at 2.6 Å", "on_the_relaxed_bare_face": "each element's outermost atom lies at a depth of 0.0 Å for F and 1.1 Å for Mg", "note": "The lattice lengths are the unstrained crystal's, and the bare levels the strained film's.", "hse06_gap_eV": 9.63, "r2scan_rvv10_gap_without_spin_orbit_coupling_eV": 8.14, "spin_orbit_coupling_included": false, "bare_ionisation_energy_eV": 11.32, "bare_electron_affinity_eV": 1.69}, "fit": "4 cells of MgF₂(110) on 3 of Nb₂O₅(100), with [1-11] along [011], in 81.0 Å² and 270 atoms; the film is strained by +3.2% and −0.1% in the plane and −0.1% along its normal", "values": {"valence_offset_eV": -2.08, "conduction_offset_eV": 3.45, "work_of_separation_J_per_m2": 0.8, "shortest_distance_across_A": 2.09, "interface_dipole_eV": 0.45, "alignment": "straddling (type I), with the lower conduction edge in Nb₂O₅ and the higher valence edge in Nb₂O₅"}, "standard_errors": {}, "definitions": {"valence_offset_eV": "The film's valence edge less the substrate's.", "conduction_offset_eV": "The film's conduction edge less the substrate's.", "work_of_separation_J_per_m2": "The energy to part the interface into two relaxed slabs, with the film still strained.", "shortest_distance_across_A": "The shortest distance between an atom of the substrate and one of the film.", "interface_dipole_eV": "How far joining raises the film's levels against the substrate's, from where a common vacuum level puts them."}, "search": ["the learned potential PET-MAD, with D3's dispersion, relaxed 32 placings, and has a work of separation of 0.77 J/m² for this one", "Nb₂O₅ ends, before relaxing and in one cell of its face, in O₂, Nb₂ at 0.8 Å, O₂ at 1.2 Å, O₂ at 2.5 Å", "MgF₂ ends, before relaxing and in one cell of its face, in F, Mg₂F₂ at 1.3 Å, F at 2.6 Å"], "other_endings": [], "bonding": "shortest distance across 2.09 Å (Mg–O, the film's atom first); contacts within 1.17 times their covalent radii and 0.7 Å of both atoms' shortest: Mg–O 6.2 per nm² at 2.09–2.37 Å, F–Nb 4.9 per nm² at 2.11–2.32 Å", "structure": {"cell_A": [[4.868, 5.545, 0.0], [-9.736, 5.545, 0.0], [0.0, 0.0, 51.2]], "symbols": "O O Nb Nb O O O O O O Nb Nb O O O O Nb Nb O O O O O O Nb Nb O O O O Nb Nb O O O O O O Nb Nb O O O O Nb Nb O O O O O O Nb Nb O O O O Nb Nb O O O O O O Nb Nb O O O O Nb Nb O O O O O O Nb Nb O O O O Nb Nb O O O O O O Nb Nb O O O O Nb Nb O O O O O O Nb Nb O O O O Nb Nb O O O O O O Nb Nb O O F Mg Mg F F F F Mg Mg F F F F Mg Mg F F F F Mg Mg F F F F Mg Mg F F F F Mg Mg F F F F Mg Mg F F F F Mg Mg F F F F Mg Mg F F F F Mg Mg F F F F Mg Mg F F F F Mg Mg F F F F Mg Mg F F F F Mg Mg F F F F Mg Mg F F F F Mg Mg F F F F Mg Mg F F F F Mg Mg F F F F Mg Mg F F F F Mg Mg F F F F Mg Mg F F F F Mg Mg F F F F Mg Mg F F F F Mg Mg F F F", "substrate_atoms": 126, "positions_from_the_learned_potential_A": [[-4.73, 10.67, 6.9], [-0.14, 7.89, 6.9], [-3.79, 9.08, 7.7], [-1.09, 6.31, 7.7], [-2.54, 7.67, 7.68], [-7.2, 4.9, 7.68], [-0.51, 6.41, 9.49], [-4.36, 9.19, 9.49], [-2.15, 8.32, 10.83], [-7.58, 5.55, 10.83], [-1.18, 6.86, 11.23], [-3.68, 9.64, 11.23], [-5.22, 4.97, 12.03], [-4.52, 7.74, 12.03], [-2.08, 6.69, 13.12], [-2.79, 9.46, 13.12], [-6.13, 4.81, 13.94], [-3.61, 7.58, 13.94], [-5.14, 3.34, 14.32], [-4.59, 6.12, 14.32], [-2.92, 8.04, 15.66], [-6.82, 5.27, 15.66], [-4.59, 9.97, 17.0], [-0.28, 7.2, 17.0], [-3.61, 8.51, 17.38], [-1.26, 5.74, 17.38], [-2.79, 6.63, 18.2], [-2.08, 9.4, 18.2], [-4.53, 8.36, 19.31], [-0.34, 5.55, 19.28], [-3.7, 6.46, 20.12], [-6.04, 3.66, 20.03], [-7.59, 5.02, 20.49], [-2.15, 7.76, 20.43], [-5.32, 4.17, 21.71], [-4.29, 6.89, 21.86], [-2.24, 5.62, 24.42], [-2.29, 8.17, 23.12], [-6.02, 4.18, 23.46], [-3.61, 6.95, 23.66], [-0.11, 8.19, 24.28], [-4.8, 11.03, 24.77], [0.14, 5.12, 6.9], [-5.01, 7.89, 6.9], [1.08, 3.54, 7.7], [-5.95, 6.31, 7.7], [-7.41, 7.67, 7.68], [2.54, 4.9, 7.68], [-5.38, 6.41, 9.49], [0.51, 3.64, 9.49], [-7.02, 8.32, 10.83], [2.15, 5.55, 10.83], [-6.05, 6.86, 11.23], [1.18, 4.09, 11.23], [-5.22, 10.52, 12.03], [0.35, 2.2, 12.03], [-6.95, 6.69, 13.12], [2.08, 3.91, 13.12], [3.61, 4.81, 13.94], [1.26, 2.03, 13.94], [-5.14, 8.89, 14.32], [0.28, 0.57, 14.32], [1.95, 2.5, 15.66], [2.92, 5.27, 15.66], [0.28, 4.43, 17.0], [-5.14, 7.2, 17.0], [1.26, 2.97, 17.38], [-6.13, 5.74, 17.38], [-7.65, 6.63, 18.2], [2.79, 3.86, 18.2], [0.35, 2.8, 19.31], [-5.23, 5.58, 19.27], [-8.54, 6.49, 20.14], [-6.01, 9.26, 20.19], [2.17, 4.98, 20.53], [-7.01, 7.79, 20.52], [-5.36, 9.61, 21.99], [0.58, 1.37, 21.99], [-7.43, 5.45, 23.39], [2.44, 2.81, 23.52], [3.72, 4.35, 23.75], [1.22, 1.43, 23.74], [-4.49, 8.21, 24.67], [0.39, 5.38, 24.0], [-4.73, 5.12, 6.9], [-0.14, 2.35, 6.9], [-3.79, 3.54, 7.7], [-1.09, 0.77, 7.7], [-2.54, 2.12, 7.68], [-2.33, 4.9, 7.68], [-0.51, 0.87, 9.49], [-4.36, 3.64, 9.49], [-2.15, 2.78, 10.83], [-2.72, 5.55, 10.83], [-1.18, 1.32, 11.23], [-3.68, 4.09, 11.23], [-0.35, 4.97, 12.03], [0.35, 7.74, 12.03], [2.79, 6.69, 13.12], [-2.79, 3.91, 13.12], [-1.26, 4.81, 13.94], [1.26, 7.58, 13.94], [-0.28, 3.34, 14.32], [0.28, 6.12, 14.32], [-2.92, 2.5, 15.66], [-1.95, 5.27, 15.66], [-4.59, 4.43, 17.0], [-0.28, 1.66, 17.0], [-3.61, 2.97, 17.38], [3.61, 5.74, 17.38], [2.08, 6.63, 18.2], [-2.08, 3.86, 18.2], [-4.5, 2.78, 19.26], [4.52, 5.58, 19.34], [1.2, 6.42, 20.06], [-1.2, 3.68, 20.1], [-2.72, 4.99, 20.49], [-2.14, 2.19, 20.48], [-0.59, 4.18, 21.84], [0.45, 6.94, 21.72], [2.76, 5.78, 23.29], [-2.54, 3.0, 23.27], [-1.02, 4.23, 23.68], [1.17, 7.11, 23.46], [-0.23, 2.72, 24.58], [-4.76, 5.43, 24.03], [-9.7, 5.54, 44.3], [-6.65, 6.93, 42.92], [-0.57, 1.39, 43.15], [1.34, 2.26, 43.12], [-6.11, 8.83, 43.12], [-9.69, 5.54, 41.76], [-6.65, 6.93, 41.0], [-9.69, 5.54, 39.79], [-7.26, 8.31, 39.71], [-5.42, 9.16, 39.76], [0.65, 1.93, 39.75], [-6.65, 6.93, 38.46], [-9.69, 5.54, 37.77], [-6.65, 6.93, 36.5], [-0.56, 1.38, 36.5], [1.27, 2.23, 36.5], [-6.05, 8.85, 36.5], [-9.69, 5.54, 35.22], [-6.65, 6.93, 34.53], [-9.69, 5.54, 33.26], [-7.26, 8.31, 33.26], [-5.42, 9.16, 33.26], [0.64, 1.92, 33.26], [-6.65, 6.93, 31.98], [-9.69, 5.54, 31.29], [-6.65, 6.92, 30.05], [-0.57, 1.4, 30.0], [1.28, 2.24, 30.04], [-6.06, 8.85, 30.04], [-9.69, 5.55, 28.81], [-6.59, 6.94, 28.11], [-9.68, 5.54, 26.84], [-7.25, 8.32, 26.88], [-5.45, 9.15, 27.01], [0.67, 1.94, 26.98], [-7.09, 6.85, 25.6], [-1.18, 2.77, 44.3], [1.87, 4.16, 42.92], [-1.78, 4.16, 43.15], [0.12, 5.03, 43.12], [2.41, 6.05, 43.12], [-1.17, 2.77, 41.76], [1.87, 4.15, 41.0], [-1.17, 2.77, 39.79], [1.26, 5.54, 39.71], [3.1, 6.39, 39.76], [-0.57, 4.7, 39.75], [1.87, 4.16, 38.46], [-1.17, 2.77, 37.77], [1.87, 4.16, 36.5], [-1.78, 4.16, 36.5], [0.06, 5.01, 36.5], [2.47, 6.08, 36.5], [-1.17, 2.77, 35.22], [1.87, 4.15, 34.53], [-1.17, 2.77, 33.26], [1.26, 5.54, 33.26], [3.1, 6.39, 33.26], [-0.58, 4.69, 33.26], [1.87, 4.16, 31.98], [-1.17, 2.77, 31.29], [1.86, 4.17, 30.03], [-1.78, 4.17, 30.0], [0.05, 5.02, 30.02], [2.44, 6.1, 29.99], [-1.17, 2.83, 28.73], [1.8, 4.16, 28.08], [-1.1, 2.75, 26.74], [1.39, 5.55, 26.79], [3.22, 6.4, 27.03], [-0.52, 4.71, 26.62], [2.38, 4.28, 25.58], [-2.39, 5.54, 44.3], [0.65, 6.93, 42.92], [-3.0, 6.93, 43.15], [-1.1, 7.8, 43.12], [-3.68, 3.28, 43.12], [-2.39, 5.54, 41.76], [0.65, 6.93, 41.0], [-2.39, 5.54, 39.79], [-4.82, 2.77, 39.71], [-2.99, 3.61, 39.76], [-1.79, 7.47, 39.75], [0.65, 6.93, 38.46], [-2.39, 5.54, 37.77], [0.65, 6.93, 36.5], [-3.0, 6.93, 36.5], [-1.16, 7.78, 36.5], [-3.62, 3.31, 36.5], [-2.39, 5.54, 35.22], [0.65, 6.93, 34.53], [-2.39, 5.54, 33.26], [-4.82, 2.77, 33.26], [-2.99, 3.62, 33.26], [-1.79, 7.47, 33.26], [0.65, 6.93, 31.98], [-2.39, 5.54, 31.29], [0.64, 6.94, 29.95], [-3.0, 6.91, 29.99], [-1.17, 7.77, 30.0], [-3.61, 3.31, 30.0], [-2.37, 5.54, 28.67], [0.56, 6.96, 27.93], [-2.38, 5.55, 26.64], [-4.85, 2.77, 26.45], [-2.91, 3.67, 26.56], [-1.88, 7.43, 26.6], [1.45, 7.0, 25.57], [-3.61, 8.32, 44.3], [-5.43, 4.16, 42.92], [-4.22, 9.7, 43.15], [-7.18, 5.03, 43.12], [-4.9, 6.05, 43.12], [-3.61, 8.32, 41.76], [-5.44, 4.15, 41.0], [-3.61, 8.31, 39.79], [-6.04, 5.54, 39.71], [-4.21, 6.39, 39.76], [-7.87, 4.7, 39.75], [-5.43, 4.16, 38.46], [-3.61, 8.31, 37.77], [-5.43, 4.16, 36.5], [-4.22, 9.7, 36.5], [-7.25, 5.01, 36.5], [-4.84, 6.08, 36.5], [-3.61, 8.31, 35.22], [-5.43, 4.15, 34.53], [-3.61, 8.32, 33.26], [-6.04, 5.54, 33.26], [-4.2, 6.39, 33.26], [-7.88, 4.69, 33.26], [-5.43, 4.16, 31.98], [-3.61, 8.31, 31.29], [-5.42, 4.14, 29.96], [-4.21, 9.68, 30.0], [-7.22, 4.99, 30.0], [-4.83, 6.06, 30.02], [-3.62, 8.25, 28.73], [-5.35, 4.11, 27.95], [-3.71, 8.31, 26.74], [-6.17, 5.55, 26.84], [-4.24, 6.33, 26.7], [-7.98, 4.66, 27.05], [-6.21, 4.13, 25.58]], "relaxed_positions_A": [[-4.73, 10.67, 6.9], [-0.14, 7.89, 6.9], [-3.79, 9.08, 7.7], [-1.09, 6.31, 7.7], [-2.54, 7.67, 7.68], [-7.2, 4.9, 7.68], [-0.51, 6.41, 9.49], [-4.36, 9.19, 9.49], [-2.15, 8.32, 10.83], [-7.58, 5.55, 10.83], [-1.18, 6.86, 11.23], [-3.68, 9.64, 11.23], [-5.22, 4.97, 12.03], [-4.52, 7.74, 12.03], [-2.08, 6.69, 13.12], [-2.79, 9.46, 13.12], [-6.13, 4.81, 13.94], [-3.61, 7.58, 13.94], [-5.14, 3.34, 14.32], [-4.59, 6.12, 14.32], [-2.92, 8.04, 15.66], [-6.82, 5.27, 15.66], [-4.59, 9.97, 17.0], [-0.28, 7.2, 17.0], [-3.61, 8.51, 17.38], [-1.26, 5.74, 17.38], [-2.79, 6.63, 18.2], [-2.08, 9.4, 18.2], [-4.52, 8.36, 19.31], [-0.34, 5.55, 19.27], [-3.7, 6.47, 20.12], [-6.04, 3.68, 20.04], [-7.58, 5.02, 20.5], [-2.15, 7.77, 20.44], [-5.3, 4.14, 21.72], [-4.3, 6.88, 21.85], [-2.28, 5.62, 24.41], [-2.34, 8.19, 23.1], [-6.05, 4.14, 23.45], [-3.66, 6.93, 23.68], [-0.1, 8.21, 24.28], [-4.82, 11.04, 24.76], [0.14, 5.12, 6.9], [-5.01, 7.89, 6.9], [1.08, 3.54, 7.7], [-5.95, 6.31, 7.7], [-7.41, 7.67, 7.68], [2.54, 4.9, 7.68], [-5.38, 6.41, 9.49], [0.51, 3.64, 9.49], [-7.02, 8.32, 10.83], [2.15, 5.55, 10.83], [-6.05, 6.86, 11.23], [1.18, 4.09, 11.23], [-5.22, 10.52, 12.03], [0.35, 2.2, 12.03], [-6.95, 6.69, 13.12], [2.08, 3.91, 13.12], [3.61, 4.81, 13.94], [1.26, 2.03, 13.94], [-5.14, 8.89, 14.32], [0.28, 0.57, 14.32], [1.95, 2.5, 15.66], [2.92, 5.27, 15.66], [0.28, 4.43, 17.0], [-5.14, 7.2, 17.0], [1.26, 2.97, 17.38], [-6.13, 5.74, 17.38], [-7.65, 6.63, 18.2], [2.79, 3.86, 18.2], [0.36, 2.8, 19.32], [-5.23, 5.58, 19.27], [-8.55, 6.49, 20.15], [-6.02, 9.26, 20.19], [2.19, 4.99, 20.52], [-7.01, 7.79, 20.52], [-5.35, 9.61, 21.98], [0.55, 1.36, 21.97], [-7.46, 5.44, 23.37], [2.44, 2.81, 23.5], [3.72, 4.35, 23.75], [1.22, 1.42, 23.73], [-4.51, 8.24, 24.67], [0.37, 5.42, 24.01], [-4.73, 5.12, 6.9], [-0.14, 2.35, 6.9], [-3.79, 3.54, 7.7], [-1.09, 0.77, 7.7], [-2.54, 2.12, 7.68], [-2.33, 4.9, 7.68], [-0.51, 0.87, 9.49], [-4.36, 3.64, 9.49], [-2.15, 2.78, 10.83], [-2.72, 5.55, 10.83], [-1.18, 1.32, 11.23], [-3.68, 4.09, 11.23], [-0.35, 4.97, 12.03], [0.35, 7.74, 12.03], [2.79, 6.69, 13.12], [-2.79, 3.91, 13.12], [-1.26, 4.81, 13.94], [1.26, 7.58, 13.94], [-0.28, 3.34, 14.32], [0.28, 6.12, 14.32], [-2.92, 2.5, 15.66], [-1.95, 5.27, 15.66], [-4.59, 4.43, 17.0], [-0.28, 1.66, 17.0], [-3.61, 2.97, 17.38], [3.61, 5.74, 17.38], [2.08, 6.63, 18.2], [-2.08, 3.86, 18.2], [-4.5, 2.78, 19.26], [4.53, 5.58, 19.34], [1.19, 6.44, 20.06], [-1.19, 3.69, 20.11], [-2.7, 5.01, 20.49], [-2.14, 2.2, 20.48], [-0.55, 4.17, 21.84], [0.45, 6.94, 21.72], [2.74, 5.79, 23.27], [-2.55, 3.06, 23.2], [-1.0, 4.25, 23.69], [1.21, 7.15, 23.44], [-0.25, 2.72, 24.56], [-4.84, 5.48, 24.04], [-9.7, 5.55, 44.29], [-6.66, 6.93, 42.91], [-0.57, 1.39, 43.15], [1.33, 2.26, 43.11], [-6.12, 8.83, 43.11], [-9.7, 5.55, 41.75], [-6.66, 6.93, 41.0], [-9.7, 5.55, 39.78], [-7.26, 8.32, 39.7], [-5.43, 9.16, 39.75], [0.64, 1.93, 39.74], [-6.66, 6.93, 38.46], [-9.7, 5.55, 37.77], [-6.66, 6.93, 36.49], [-0.57, 1.39, 36.49], [1.27, 2.24, 36.49], [-6.06, 8.86, 36.49], [-9.7, 5.55, 35.22], [-6.66, 6.93, 34.53], [-9.7, 5.55, 33.25], [-7.26, 8.32, 33.25], [-5.43, 9.17, 33.25], [0.63, 1.93, 33.25], [-6.66, 6.93, 31.98], [-9.7, 5.55, 31.29], [-6.65, 6.93, 30.04], [-0.58, 1.4, 30.01], [1.27, 2.25, 30.02], [-6.07, 8.86, 30.02], [-9.69, 5.56, 28.81], [-6.61, 6.94, 28.1], [-9.69, 5.54, 26.85], [-7.27, 8.33, 26.89], [-5.46, 9.16, 27.01], [0.64, 1.96, 26.96], [-7.13, 6.86, 25.58], [-1.18, 2.78, 44.29], [1.86, 4.16, 42.91], [-1.79, 4.16, 43.15], [0.11, 5.03, 43.11], [2.4, 6.06, 43.11], [-1.18, 2.78, 41.75], [1.86, 4.16, 41.0], [-1.18, 2.77, 39.78], [1.26, 5.55, 39.7], [3.09, 6.39, 39.75], [-0.58, 4.7, 39.74], [1.86, 4.16, 38.46], [-1.18, 2.77, 37.77], [1.86, 4.16, 36.49], [-1.79, 4.16, 36.49], [0.05, 5.01, 36.49], [2.46, 6.08, 36.49], [-1.18, 2.77, 35.22], [1.86, 4.16, 34.53], [-1.18, 2.78, 33.25], [1.25, 5.55, 33.25], [3.09, 6.4, 33.25], [-0.58, 4.7, 33.25], [1.86, 4.16, 31.98], [-1.18, 2.77, 31.29], [1.85, 4.17, 30.03], [-1.79, 4.18, 30.0], [0.04, 5.03, 30.0], [2.43, 6.11, 29.97], [-1.18, 2.84, 28.72], [1.78, 4.17, 28.07], [-1.14, 2.74, 26.76], [1.38, 5.56, 26.77], [3.2, 6.4, 27.05], [-0.55, 4.7, 26.57], [2.38, 4.28, 25.55], [-2.4, 5.55, 44.29], [0.65, 6.93, 42.91], [-3.01, 6.94, 43.15], [-1.1, 7.81, 43.11], [-3.69, 3.29, 43.11], [-2.4, 5.55, 41.75], [0.64, 6.93, 41.0], [-2.4, 5.55, 39.78], [-4.83, 2.77, 39.7], [-3.0, 3.62, 39.75], [-1.79, 7.48, 39.74], [0.65, 6.93, 38.46], [-2.4, 5.55, 37.77], [0.65, 6.93, 36.49], [-3.0, 6.93, 36.49], [-1.17, 7.78, 36.49], [-3.63, 3.31, 36.49], [-2.4, 5.55, 35.22], [0.64, 6.93, 34.53], [-2.4, 5.55, 33.25], [-4.83, 2.77, 33.25], [-2.99, 3.63, 33.25], [-1.8, 7.47, 33.25], [0.65, 6.93, 31.98], [-2.4, 5.55, 31.29], [0.63, 6.94, 29.95], [-3.0, 6.91, 30.0], [-1.17, 7.78, 29.98], [-3.63, 3.31, 29.98], [-2.38, 5.54, 28.66], [0.54, 6.96, 27.89], [-2.4, 5.55, 26.65], [-4.87, 2.78, 26.45], [-2.94, 3.68, 26.56], [-1.89, 7.44, 26.59], [1.52, 7.02, 25.53], [-3.62, 8.32, 44.29], [-5.44, 4.16, 42.91], [-4.22, 9.71, 43.15], [-7.19, 5.03, 43.11], [-4.9, 6.06, 43.11], [-3.61, 8.32, 41.75], [-5.44, 4.16, 41.0], [-3.61, 8.32, 39.78], [-6.05, 5.55, 39.7], [-4.21, 6.39, 39.75], [-7.88, 4.7, 39.74], [-5.44, 4.16, 38.46], [-3.61, 8.32, 37.77], [-5.44, 4.16, 36.49], [-4.22, 9.71, 36.49], [-7.25, 5.01, 36.49], [-4.84, 6.08, 36.49], [-3.61, 8.32, 35.22], [-5.44, 4.16, 34.53], [-3.61, 8.32, 33.25], [-6.05, 5.55, 33.25], [-4.21, 6.4, 33.25], [-7.89, 4.7, 33.25], [-5.44, 4.16, 31.98], [-3.61, 8.32, 31.29], [-5.43, 4.15, 29.96], [-4.21, 9.69, 30.0], [-7.23, 4.99, 29.98], [-4.84, 6.06, 30.0], [-3.62, 8.25, 28.73], [-5.36, 4.12, 27.93], [-3.71, 8.32, 26.75], [-6.18, 5.56, 26.82], [-4.26, 6.35, 26.68], [-8.0, 4.67, 27.05], [-6.26, 4.13, 25.56]], "largest_force_eV_per_A": 0.03}, "notes_on_the_results": {"warnings": ["Alone, the slab of Nb₂O₅ has states deep in its gap, as a face that isn't fully reconstructed does. Its bare levels, the dipole and the work may therefore be far from a real surface's, and so may the line-up where the crystals hardly bond.", "The joined cell has rearranged, moving an atom of O in Nb₂O₅ by 1.3 Å, and another search could end elsewhere."]}, "run_times": ["structure search with the learned potential PET-MAD and D3 (270 atoms): 780 s on 16 vCPUs (AMD EPYC).", "r²SCAN+rVV10 potentials and edges of a bulk crystal in our DFT code, 2 runs (6 to 14 atoms): 3 to 8 s each on 16 vCPUs (AMD EPYC, Intel Xeon).", "HSE06 band edges of a bulk crystal in our DFT code, 2 runs (6 to 14 atoms): 5 to 19 s each on 16 vCPUs (Intel Xeon).", "r²SCAN+rVV10 relaxation of a slab in our DFT code, 3 runs (126 to 270 atoms): 75 to 762 s each on 16 vCPUs (AMD EPYC).", "r²SCAN+rVV10 single point of a slab in our DFT code, 3 runs (126 to 270 atoms): 72 to 348 s each on 16 vCPUs (AMD EPYC)."]}